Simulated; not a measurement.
{"formula": "V5S6", "space_group": "P-31c", "property": "magnetic ordering temperature, exchange couplings and magnons", "method": {"name": "r²SCAN linear response, with a classical Monte Carlo", "program": "The DFT code and UppASD 6.0.2"}, "notes": ["The spins are turned slightly, with all the electrons free to relax, and the energy is mapped on E = −Σ J e·e over pairs of unit vectors, so a positive J favours parallel spins.", "The model leaves out anisotropy, which can hold a collinear order against a small gain.", "The Curie–Weiss temperature is much rougher than an ordering temperature, and can have the wrong sign where couplings compete.", "A coupling's neighbours are the number of such pairs that an atom of its first site has, on average.", "An element's sites are numbered as they come in the structure.", "The remaining notes are on the crystal's structure and ground state.", "A non-collinear magnetic order, of which none was calculated, may be lower.", "Without a U, r²SCAN can turn an insulating sulfide or selenide with moments into a metal, as r²SCAN did GaV₄S₈ in our tests, though most such metals had no gap in HSE06 either.", "r²SCAN can give a metal moments that are too large, or that the real one lacks, and can choose the wrong order.", "r²SCAN's large moments on V made several metals' volumes over 5% too large in our tests."], "caution": "Some of these results are doubtful; see the notes after them.", "values": {"curie_temperature_K": null, "mean_field_temperature_K": null, "curie_weiss_temperature_K": -502, "model_keeps_the_order": false, "magnon_bandwidth_meV": null, "mean_spins_with_what_they_induce_μB": {"V1": 2.38, "V2": 2.21, "V3": 2.13, "V4": 2.25}, "chief_couplings": [{"pair": "V1–V2", "distance_Å": 2.88, "neighbours": 1, "spins": "parallel", "J_meV": 14.2}, {"pair": "V1–V2", "distance_Å": 2.88, "neighbours": 1, "spins": "opposed", "J_meV": -11.8}, {"pair": "V3–V4", "distance_Å": 2.95, "neighbours": 1, "spins": "parallel", "J_meV": 25.9}, {"pair": "V3–V4", "distance_Å": 2.95, "neighbours": 1, "spins": "parallel", "J_meV": 13.2}, {"pair": "V1–V3", "distance_Å": 3.46, "neighbours": 3, "spins": "opposed", "J_meV": -31.0}, {"pair": "V2–V4", "distance_Å": 3.46, "neighbours": 3, "spins": "opposed", "J_meV": -28.9}, {"pair": "V2–V4", "distance_Å": 3.46, "neighbours": 3, "spins": "parallel", "J_meV": -21.5}, {"pair": "V4–V4", "distance_Å": 3.47, "neighbours": 3, "spins": "opposed", "J_meV": -37.9}, {"pair": "V1–V4", "distance_Å": 4.46, "neighbours": 6, "spins": "parallel", "J_meV": 3.5}, {"pair": "V1–V1", "distance_Å": 5.77, "neighbours": 2, "spins": "opposed", "J_meV": -11.5}]}, "measured": ["Measured on V5S6 (phase not stated): Curie-Weiss temperature 4 K (Curie-Weiss fit with temperature-independent term, magnetic susceptibility)."], "structure": {"cell": {"a": 5.998, "c": 11.537}, "sites": [["V", "2a", 0, 0, 0.25], ["V", "2b", 0, 0, 0], ["V", "2c", "1/3", "2/3", 0.25], ["V", "4f", "1/3", "2/3", 0.5058], ["S", "12i", 0.0041, 0.336, 0.124]], "relaxed_in": "r²SCAN", "starting_structure": "a guess, made by putting other elements into another crystal's structure, and relaxing or resizing it with learned potentials"}, "ground_state": {"method": "r²SCAN", "program": "dft", "energy_above_hull_meV_per_atom": 0, "magnetic_order": "ferrimagnetic", "kind_of_order_is_decided_in_this_method": false}, "notes_on_the_results": {"notes": ["In this calculation it is a metal.", "All of one atom's couplings add up to: V1 +189, V2 +36.1, V3 +120, V4 +135 meV. In such a sum each counts as positive where it favours this order. The model fades them out between 12 and 24 Å, and each sum is of the faded ones, though the chief couplings are given whole. Pairs that the crystal's symmetry relates have different couplings in this order, which no Heisenberg model on a rigid lattice would give. The couplings are therefore averaged, and then add up to: V1 +161, V2 −8.09, V3 +121, V4 +127 meV. In the model, parallel spins lie 117 meV per spin above this order, with the structure held.", "Cooled in UppASD, the model ends in a spiral or canted state, 6.6 meV per spin below this order. That gain is 11.1% of the cooled state's energy. In that state the V2–V4 pairs at 3.46 Å that are parallel in this order have a mean cosine of −0.30, and the V2–V4 pairs at 3.46 Å that are opposed in this order have a mean cosine of −0.30. That is for the averaged couplings. With those that were calculated, a small turn lowers this order's energy markedly, so a canted state or another order may lie lower.", "In a classical Monte Carlo (UppASD) the cooled state orders at 338 K, against 525 K in mean field. Since that state isn't the collinear order that was calculated, neither of its temperatures is given as a value. Couplings from small turns may not hold so far from the calculated order, so they suggest only that turning some spins would lower it. In a ferrimagnet the Curie–Weiss temperature describes only the susceptibility far above the transition, and says little about the transition itself.", "The response is on a k-mesh of 324 points, with a smearing of 0.1 eV.", "A metal's distant couplings converge slowly. In our test on 142 metals of up to 16 atoms, by the force theorem, a k-mesh 1.5 times as fine, with the couplings faded out by 36 Å, changed the mean-field temperature by a median 1%. It changed those stiffnesses and magnon speeds that we would give as values by a median 3%, and one in ten by over 14%, and it reversed the order's stability against small turns in 9 of the metals.", "The remaining notes are on the crystal's structure and ground state.", "The magnetic order is undecided, since the lowest states are too close to rank with confidence.", "In its magnetic order, a distortion shifts atoms by up to 0.01 Å, which is averaged out in the structure that is given."]}, "run_times": {"this_property": ["r²SCAN single point (22 atoms, 48 k-points, spin-polarised, light settings): 18 s on 4 vCPUs (AMD EPYC).", "r²SCAN single point with exchange couplings (22 atoms, 324 k-points, spin-polarised): 49 min on 16 vCPUs (Intel Xeon).", "UppASD, classical Heisenberg Monte Carlo temperature scan with the model's ground state (10 spins and 7,964 couplings per cell, supercells of some thousands of spins): 8.0 min on 4 vCPUs (AMD EPYC).", "Together these used 14 vCPU-hours."]}}